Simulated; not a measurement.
{"series": "The slip by 1/3[-1 2 -1 0] on (1 0 -1 0) in wurtzite ZnO, by normal strain", "what_changes": "the normal strain", "about": "These values are gathered from the members' own records, and the series may have further members that aren't given here. A pair of members is compared in the methods that have both. The methods disagree on it if two put it in opposite orders, each by more than any stated margin, and it's otherwise too close to tell if one is within that margin. Signs are counted likewise. A percentage is null where the mean size is within the margin. Agreement between methods doesn't show that they're right.", "quantities": [{"quantity": "the highest energy on the straight path, in mJ/m²", "methods_and_checks": [{"for": ["−3% of normal strain", "+3% of normal strain"], "about": "r²SCAN relaxed a member in the DFT code, with plane waves and PAW, and any other functional is a single point on that structure, scaled to its own volume but for HSE06 and TASK. The strain lies along the normal, with the plane's lattice held. Every functional's energy is at r²SCAN's constant normal stress, and counts the work done against that, which is most of the strain's effect, so their agreement on it says little. The energy of slip hasn't been checked against measurements. The effect of strain or of carriers hasn't been checked against measurements."}, {"for": ["none"], "about": "r²SCAN relaxed a member in the DFT code, with plane waves and PAW, and any other functional is a single point on that structure, scaled to its own volume but for HSE06 and TASK. The energy of slip hasn't been checked against measurements."}], "members": [{"member": "−3% of normal strain", "r2SCAN": 1191.0, "HSE06": 1256.0, "PBEsol": 1124.0, "LDA": 1182.0}, {"member": "none", "r2SCAN": 1151.0, "HSE06": 1212.0, "PBEsol": 1095.0, "LDA": 1162.0}, {"member": "+3% of normal strain", "r2SCAN": 1123.0, "HSE06": 1176.0, "PBEsol": 1078.0, "LDA": 1155.0}], "agreement": {"margin": 5.0, "all methods": {"on_each_member's_sign": {"agree": 3, "disagree": 0}, "on_each_pair's_order": {"agree": 3, "disagree": 0}}, "HSE06 against r2SCAN": {"on_each_member's_sign": {"agree": 3, "disagree": 0}, "on_each_pair's_order": {"agree": 3, "disagree": 0}, "mean_difference": 59.7, "mean_absolute_difference_as_percent_of_the_mean_size": 5.2, "mean_absolute_difference_in_changes_between_members_as_percent_of_their_mean_size": 17.6}, "PBEsol against r2SCAN": {"on_each_member's_sign": {"agree": 3, "disagree": 0}, "on_each_pair's_order": {"agree": 3, "disagree": 0}, "mean_difference": -56.0, "mean_absolute_difference_as_percent_of_the_mean_size": 4.8, "mean_absolute_difference_in_changes_between_members_as_percent_of_their_mean_size": 32.4}, "LDA against r2SCAN": {"on_each_member's_sign": {"agree": 3, "disagree": 0}, "on_each_pair's_order": {"agree": 3, "disagree": 0}, "mean_difference": 11.3, "mean_absolute_difference_as_percent_of_the_mean_size": 1.5, "mean_absolute_difference_in_changes_between_members_as_percent_of_their_mean_size": 60.3}}}]}